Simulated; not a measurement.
{"formula": "LaSe2", "space_group": "P4bm", "property": "orbital make-up of the electronic states", "method": {"name": "r²SCAN+rVV10, with Löwdin's projections of the states", "program": "our DFT code", "known_error": "In our tests on 61 crystals, our DFT code and VASP agreed within 0.05 eV on a centre and 1 point on a share nine times in ten, but another choice of orbitals often changes a share by 10 to 60% of itself, and typically moves a centre by 0.1 eV, or by 0.3 for an early metal's d and 0.7 for a metal's p."}, "notes": ["Our DFT code projects the states on free atoms' orbitals, made orthogonal by Löwdin's method, and our own script averages over energy, so counts and shares are approximate.", "A shell's centre is the mean energy of the middle 80% of its filled states, over all its element's atoms, and its marks are the means around their 10% and 90% points. Its count includes its share of the bonds, so a formally empty shell has one too.", "Energies are from the valence-band top, and states are counted down to −12 eV, or −17 for La 5d and Se 4p. A shell may have gaps between its marks, so its centre is a mean and needn't be a level. Weight in a distant band can pull a mark far out, and the centre too.", "The shares of the highest filled and the lowest empty state are means over any states that are degenerate with them. Those within 0.3 eV can differ, since a flatter band nearby can outweigh that state.", "The rest of the states lies in shells that aren't named, such as most elements' outer s, or in no orbital, as between the atoms. Most metals' empty p shells aren't projected on, so their neighbours' counts and shares take in part of that weight.", "The d shell of La is wide enough to take in part of the neighbours' states, so its weight in the filled states can be too high.", "The f shell of La is empty in the free atom, so its count is mixed in from other states, and its weight in the filled states depends much on the projection.", "r²SCAN puts the empty f levels of La too low, so their share of the lowest empty states can be too high.", "These states are calculated without spin–orbit coupling, which would split Se 4p."], "caution": "The crystal's structure or ground state is in some doubt; see the notes after the results.", "values": {"filled_shells": {"La 5d": {"electrons_per_atom": 1.8, "centre_eV": null, "lower_mark_eV": null, "upper_mark_eV": -1.7}, "La 4f": {"electrons_per_atom": 0.2, "centre_eV": -1.89, "lower_mark_eV": -3.4, "upper_mark_eV": -0.8}, "Se 4p": {"electrons_per_atom": 4.4, "centre_eV": -2.72, "lower_mark_eV": -4.8, "upper_mark_eV": -1.2}}, "shares_within_0.3_eV_of_the_valence_band_top_percent": {"Se 4p": 86, "La 5d": 5, "La 4f": 4, "the rest": 5}, "shares_within_0.3_eV_of_the_conduction_band_bottom_percent": {"La 5d": 86, "La 4f": 5, "Se 4p": 3, "the rest": 6}, "shares_of_the_highest_filled_state_percent": {"Se 4p": 87, "La 4f": 5, "La 5d": 4, "the rest": 4}, "shares_of_the_lowest_empty_state_percent": {"La 5d": 91, "La 4f": 3, "the rest": 6}}, "structure": {"cell": {"a": 8.51, "c": 8.592}, "sites": [["La", "2a", 0, 0, 0], ["La", "2b", 0.5, 0, 0.0032], ["La", "4c", 0.2375, 0.7375, 0.5545], ["Se", "2a", 0, 0, 0.6401], ["Se", "2b", 0.5, 0, 0.6455], ["Se", "4c", 0.2466, 0.7466, 0.9117], ["Se", "8d", 0.0379, 0.2535, 0.2759]], "relaxed_in": "r²SCAN+rVV10", "starting_structure": "a guess, made by putting other elements into another crystal's structure, and relaxing or resizing it with learned potentials"}, "ground_state": {"method": "r²SCAN+rVV10", "program": "our DFT code", "energy_above_hull_meV_per_atom": 0, "magnetic_order": "none"}, "notes_on_the_results": {"notes": ["Part of La 5d lies far down, among the s bands, which pull its lower mark down to −11.7 eV, and can pull its centre too, which comes out at −3.68 eV, so neither is given as a value.", "The remaining notes are on the crystal's structure and ground state.", "In r²SCAN+rVV10, a gap as narrow as this crystal's is often half the real one, or less."]}, "run_times": {"this_property": ["Our DFT code, r²SCAN+rVV10 single point with density of states (24 atoms, 4×4×4 k-mesh, 7×7×7 k-mesh for the density of states): 2.7 min on 16 vCPUs (Intel Xeon)."]}}